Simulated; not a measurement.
{"film": "amorphous InGaZnO₄ of low density (5.24 g/cm³)", "defect": "an added O₂ molecule", "series": "O₂ molecules in amorphous InGaZnO₄ of low density (5.24 g/cm³), from site to site", "method": "Plane-wave PAW DFT in our DFT code, at the one k-point (¼, ¼, ¼) and at the film's own fixed lattice. r²SCAN found the structures, with the middle of a smooth cutoff at 330 eV in the searches and then at 540 eV. HSE06, DD-PBE0 and HISS are single points at those structures, at 510 eV. DD-PBE0 has 1/ε∞ = 0.307 of exact exchange, by the film's calculated ε∞, and HISS is a double range-separated hybrid. An even number of electrons was relaxed without spin, and then tested for a lower magnetic state in r²SCAN, but not in the hybrids. \"HSE06, relaxed\" is no single point, but has each structure converged again in HSE06. At each charge DFT relaxed starting structures about the site. Where a first round of those gave a form of the wanted sort, with an even number of electrons, a learned potential proposed more. The lowest form of that sort was taken, which needn't be the lowest in the cell. Where hops were searched, it then settled, step by step, into any lower minimum that it reaches with its charge kept, either over less than 0.2 eV or, if that minimum is no hop away, by a way no higher than its lowest hop. The film wasn't annealed about it. The two added O stay bonded: as a molecule at 0, a superoxide at −1 and a peroxide at −2. Unlike other even forms, the molecule was relaxed with spin, as a triplet, and has to keep at least 1.4 of its spin of 2 on its own atoms. Two separate added O may lie lower, and so may the charge −4, as two oxide ions. The first starts lay within about 3.5 Å of the chosen O, and were followed wherever they relaxed to. No dispersion correction was added, which would lower a molecule's energy in the film. Its turning and rattling are treated as harmonic vibrations, which is crude in a wide void. A hop moves the defect by over 1.5 Å, or changes which anions are bonded to each other. It keeps its charge all the way, and in r²SCAN has a barrier back of at least 0.15 eV. Ways on which the charge leaves for a band weren't aimed at, and don't count. A hop may only cross the void that it's in, and leaving that can take several times as much, so the lowest doesn't show how mobile it is. It starts beside its cell's widest void, so the barriers to leaving that are probably higher than those between narrower places. Only the triplet's moves to other voids were aimed at, and at most sites only to those in which the molecule has at least 1.6 of its spin. That shuts out narrow voids, and any where it shares its spin with the film's O. A way counts if it keeps 1.4 at every minimum, though it may have less at a saddle. Splitting, or bonding to the film's O as a singlet, may be easier. A hop's barrier is r²SCAN's highest saddle over the start, with no zero-point energy or correction for images. Where it has several, those within 0.1 eV of that one were tested too, and some lower ones, as where its prefactor is large. Its rate adds the waiting time over any of them that lengthens the wait by a quarter or more in some method. An untested one may still be the slowest. A rate is along that one way, and counts no time in any minimum but the start. A hop's end may fall further. A single hop may be undone, so these aren't the activation energies of diffusion. Climbing-image nudged elastic bands (NEBs) ran towards the likeliest neighbouring minima. A saddle was sought at each hump, and any that converged was relaxed down both sides, until saddles, or NEBs with no hump, joined the two ends, or a few rounds had run. The lowest hops found are given, with each sort of end in turn. Rates are from harmonic transition-state theory with quantum modes and no thermal expansion, times Skodje and Truhlar's tunnelling factor for a parabolic barrier. A prefactor is one saddle's rate divided by exp(−barrier/kT), so it includes the zero-point energy, which the barrier leaves out. Every method's rate has r²SCAN's prefactor, in which any other mode within 15 cm⁻¹ of zero counts as 15. The modes are the whole cell's, at the lower cutoff. Structures and charges are r²SCAN's. A way that was still unjoined after a few rounds of NEBs was dropped, unless those put it under every joined hop, in which case more were run. In, Ga and Zn count as bonded to O, F or N within 2.65, 2.35 and 2.5 Å, and to Cl within 0.35 more. Two anions are bonded within 2.1 Å, or 2.3 with Cl. A metal's count of O leaves out an added O₂. Its bond to O is broken or made if it passes that length by 0.15 Å on both sides.", "film's_making": "The film is modelled by 8 cubic, periodic and stoichiometric cells of 168 atoms, with no surface and no hydrogen of their own. A learned potential cooled each from a melt, at 10 K/ps from 1,900 to 700 K, in a swollen box that it then released, which left it less dense, with wider voids. r²SCAN relaxed the cells to zero pressure, though a cube keeps a shear stress of about 1 GPa, and aged them: it put a vacancy (neutral, and +2) or a proton at each O, or a hydride beside each metal atom, relaxed, undid that and relaxed again, and kept any form that was over 0.04 eV lower with no O–O or metal–metal bond. A wider search can still find lower ones. A sputtered or ALD film isn't made so, and its structure may differ.", "known_errors": "At 14 sites of seven such defects in two compositions, r²SCAN's search was repeated with about twice the starts and paths. Two, of F and Cl in an O's place, found lower starts and hadn't ended. Of the others' 14 lowest barriers, eight stayed within 0.05 eV, and six fell, by 3 to 23%, so a lower hop is often missed. Converged again in cells four times as large, in r²SCAN at the lower cutoff, 13 barriers moved by 0.06 eV (root mean square; 4% of their mean), and one of them by about 20%. Another, which moves 26 atoms, didn't converge there. At the same structures, 94 r²SCAN barriers, none of them O₂'s, differed in VASP by 0.05 eV (root mean square; 4% of their mean), and the oxide ion's by 9%. Against the RPA at the same structures, 131 barriers of F, Cl, N₂ and the oxide ion differed by 8% in r²SCAN, 4% in HSE06, 5% in DD-PBE0 and 14% in HISS (root mean squares, over their mean of 1.3 eV). These defects' prefactors weren't tested, and nor was the harmonic approximation.", "lab_check": "We know of no measured barrier or rate that is surely this defect's, so these values are unchecked.", "cell": {"atoms": "In24 Ga24 Zn24 O96", "side_Å": 13.47, "film's_density_g/cm³": 5.24}, "site": "cell 3, site 123, an O that was chosen beside its cell's widest void", "charges": [{"charge": "0", "start": {"it_is": "a triplet O₂ molecule", "bonds": ["O–O at 1.206 Å"], "its_anions": [{"atom": "O", "its_metals_(and_how_many_O_each_has)": "none", "Bader_charge_e": -0.03, "spin": 0.96}, {"atom": "O", "its_metals_(and_how_many_O_each_has)": "none", "Bader_charge_e": 0.0, "spin": 0.99}]}, "other_charges'_lowest_forms,_with_electrons_at_the_conduction_edge": {"−1": {"away_Å": 5.0, "over_this_start,_with_that_move_but_no_barrier_eV": {"r²SCAN": -0.22, "HSE06": -0.25, "DD-PBE0": -0.77, "HISS": -0.68, "HSE06, relaxed": -0.3}}, "−2": {"away_Å": 4.9, "over_this_start,_with_that_move_but_no_barrier_eV": {"r²SCAN": -0.42, "HSE06": -0.6, "DD-PBE0": -1.59, "HISS": -1.29, "HSE06, relaxed": -0.69}}}, "search": "36 relaxations at neighbouring places, 4 NEBs and 2 saddles, some of which may be the same", "hops": "None with a converged saddle, and its charge and spin kept all the way, was found within about 3.5 eV, which doesn't show that there is none.", "notes": ["It also shifts to and from a neighbouring place, over less than 0.2 eV and with too low a barrier back to count as a hop.", "In r²SCAN, HSE06, DD-PBE0, HISS and relaxed HSE06, another charge's lowest form lies under this one, so it may sooner change its charge in a film that has free electrons. Doing so in place may take more."]}], "note_on_the_runs": "A run of rough relaxations has up to four, with the time of all and the steps of the longest.", "run_times": ["rough r²SCAN relaxations of a search, in our DFT code, 9 runs (170 atoms): 1,803 to 5,884 s each on 8 vCPUs (AMD EPYC, Intel Xeon).", "rough r²SCAN bands, with their saddles and descents, in our DFT code, 4 runs (170 atoms): 692 to 5,999 s each on 8 vCPUs (Intel Xeon)."]}